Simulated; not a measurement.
{"property": "segregation of a dopant, solute or vacancy to a planar fault", "host": "BAs", "host_structure": "zinc-blende", "fault": "coherent twin boundary on (1 1 1)", "guest": "Sn on a site of B, at a charge of +1", "series": ["Guests on sites of B at the coherent twin boundary on (1 1 1) in zinc-blende BAs"], "definition": "A segregation energy is that of the cell with the guest at a site, less that with it at the reference, 7.3 Å from the fault's middle. A negative one means that the fault binds the guest. The twin is a rotated one, which keeps the crystal's polarity. The cell has a uniform background of opposite charge, and no free carriers. The record is for this charge alone, which needn't be the stable one. The fault is polar: in r²SCAN an electron's potential energy steps by −0.027 eV across it, as the height rises towards the cation face. So a positive guest lies 0.027 eV higher anywhere above the fault, until free carriers screen the step. Its energies are shifted to count from the crystal on the other side, with the repeated cell's own field taken out. Every method takes r²SCAN's step, so they agree more than they otherwise would. ", "method": "r²SCAN in VASP 6.6.1, with plane waves and PAW, in a fixed periodic cell of 288 sites, in which the faults lie 17 Å apart and the guest 11.7 Å from its images. The learned potential PET-MAD, which knows no charge, relaxed 24 starts, with the guest or its neighbours pushed off each site. r²SCAN relaxed every atom, from each ideal site, shaken and without symmetry. It took the PAW files As, B and Sn_d, and our own optimiser moved the atoms. Any Bader charges are critic2's, on VASP's grid, and any moments are within the PAW spheres. The plane waves had a cutoff of 400 eV, with Gaussian smearing of 0.01 eV, and energies are taken to zero width. The k-mesh was 2×2×1, shifted off Γ. Each final structure was run with and without spin, unless it had closed shells and a gap of over 0.4 eV, and the lower state kept. HSE06 and PBEsol repeated the main sites as single points on r²SCAN's structures, at 400 and 400 eV. The structures were scaled by 0.998 for PBEsol, which brings the pure host to that functional's own volume. HSE06 began from r²SCAN's spin, at the one k-point (¼, ¼, ¼) and with a coarser grid for the orbitals, and its energies add r²SCAN's change from those to its own mesh and grid. There is no spin–orbit coupling, and no vibration or temperature. Neighbours are listed out to 2.53 Å, or to 1.22 times the nearest one's distance if that is more. The clean fault's and the perfect crystal's values are from smaller cells, with their own meshes and cutoffs. VASP's warning BRMIX is harmless where it comes from starting a charged cell with neutral atoms' densities.", "known_errors": "No segregation energy has been checked against a measurement. Wider or longer cells moved ten guests' energies by 0.003 eV (3%) on average, and at most by 0.019. A search with about three times the starts, and harder shakes, changed one of 32 cases drawn at random by over 0.01 eV: an interstitial H, by 0.08. None of those guests had a lone pair. Any checks and tests that are quoted were made in another program, our DFT code, on like cells. On 33 cases in semiconductors, the two programs' segregation energies differed on average by 0.005 eV (2%) in r²SCAN and 0.004 (2%) in HSE06, and at most by 0.04 of 1.5 eV.", "segregation_energy_on_the_site_nearest_the_fault's_middle_eV": {"r2SCAN": -0.139, "HSE06": -0.124, "PBEsol": -0.129}, "agreement": "The methods agree on the sign. They span 0.015, or 11% of their mean size.", "sites": [{"height_ang": -1.05, "segregation_energy_eV": {"r2SCAN": -0.139, "HSE06": -0.124, "PBEsol": -0.129}, "r2SCAN": {"without_the_guest": {"stacking": "hexagonal", "neighbours_ang": "3 As at 2.073, 1 As at 2.094"}, "neighbours_ang": "3 As at 2.435, 1 As at 2.445", "move_off_the_site_ang": 0.02, "bader_charge_e": 0.7, "gap_on_a_mesh_that_misses_the_band_edges_eV": 1.4}}, {"height_ang": 1.74, "segregation_energy_eV": {"r2SCAN": -0.064, "HSE06": -0.051, "PBEsol": -0.054}, "r2SCAN": {"without_the_guest": {"stacking": "cubic", "neighbours_ang": "1 As at 2.069, 3 As at 2.074"}, "neighbours_ang": "1 As at 2.433, 3 As at 2.439", "move_off_the_site_ang": 0.01, "bader_charge_e": 0.7, "gap_on_a_mesh_that_misses_the_band_edges_eV": 1.36}}, {"height_ang": -3.81, "segregation_energy_eV": {"r2SCAN": 0.015}, "r2SCAN": {"without_the_guest": {"stacking": "cubic", "neighbours_ang": "4 As at 2.073"}, "neighbours_ang": "4 As at 2.430", "move_off_the_site_ang": 0.0, "bader_charge_e": 0.7, "gap_on_a_mesh_that_misses_the_band_edges_eV": 1.39}}, {"height_ang": 4.5, "segregation_energy_eV": {"r2SCAN": 0.027}, "r2SCAN": {"without_the_guest": {"stacking": "cubic", "neighbours_ang": "4 As at 2.072"}, "neighbours_ang": "4 As at 2.432", "move_off_the_site_ang": 0.01, "bader_charge_e": 0.7, "gap_on_a_mesh_that_misses_the_band_edges_eV": 1.39}}, {"height_ang": -6.57, "segregation_energy_eV": {"r2SCAN": 0.0}, "r2SCAN": {"without_the_guest": {"stacking": "cubic", "neighbours_ang": "4 As at 2.073"}, "neighbours_ang": "4 As at 2.432", "move_off_the_site_ang": 0.01, "bader_charge_e": 0.7, "gap_on_a_mesh_that_misses_the_band_edges_eV": 1.39}}, {"height_ang": 7.27, "role": "the reference", "stands_at_eV": 0.027, "r2SCAN": {"without_the_guest": {"stacking": "cubic", "neighbours_ang": "4 As at 2.073"}, "neighbours_ang": "4 As at 2.432", "move_off_the_site_ang": 0.01, "bader_charge_e": 0.7, "gap_on_a_mesh_that_misses_the_band_edges_eV": 1.39}}], "clean_fault_r2SCAN": {"energy_mJ_per_m2": 15.7, "expansion_along_the_normal_ang": 0.021, "volume_for_each_site_ang3": 13.73}, "perfect_crystal_r2SCAN": {"space_group": "F-43m (216)", "unstrained_cell_to_which_the_indices_refer": {"a_ang": 4.787, "b_ang": 4.787, "c_ang": 4.787, "alpha": 90.0, "beta": 90.0, "gamma": 90.0}, "bulk_modulus_at_fixed_shape_and_sites_GPa": 142, "unstrained_gap_on_its_own_denser_mesh_eV": 1.4}, "structures_r2SCAN": {"about": "The atoms are those nearest the guest, in Å from it, with z along the fault's normal.", "cell_ang": [[10.154, -5.862, 0.0], [0.0, 11.725, 0.0], [0.0, 0.0, 33.204]], "at_a_height_of_-1.05_ang": ["Sn 0.000 0.000 0.000", "As 1.980 1.143 -0.839", "As 0.000 -2.286 -0.838", "As -1.980 1.143 -0.839", "As 0.001 0.000 2.445", "B 1.741 3.003 -0.020", "B 3.471 0.006 -0.020", "B -1.730 -3.009 -0.020", "B 1.730 -3.009 -0.020", "B -3.471 0.006 -0.020", "B -1.740 3.003 -0.020", "B 1.740 1.004 2.853", "B 0.000 -2.009 2.853", "B -1.739 1.004 2.853", "B 0.000 -2.003 -2.872", "B 1.734 1.002 -2.872", "B -1.735 1.002 -2.872"], "at_the_reference": ["Sn 0.000 0.000 0.000", "As 0.000 -2.286 -0.829", "As 1.979 1.143 -0.829", "As -1.980 1.143 -0.829", "As 0.000 0.000 2.433", "B 3.469 0.002 -0.008", "B -1.733 -3.005 -0.008", "B 1.734 -3.005 -0.008", "B -3.469 0.002 -0.008", "B -1.736 3.004 -0.008", "B 1.736 3.004 -0.008", "B -1.741 -1.005 2.839", "B 1.740 -1.004 2.839", "B 0.000 2.010 2.839", "B 0.001 -2.004 -2.862", "B -1.735 1.002 -2.862", "B 1.736 1.003 -2.863"]}, "run_times": ["r²SCAN relaxation of the perfect crystal, in VASP (2 atoms): 78 s on 16 vCPUs (AMD EPYC).", "r²SCAN relaxation of a fault, with single points of it and of the perfect crystal, in VASP, 2 runs (24 to 52 atoms): 210 to 814 s each on 32 vCPUs (AMD EPYC).", "a search of a guest's sites and forms on the learned potential PET-MAD (288 atoms): 270 s on 16 vCPUs (AMD EPYC).", "r²SCAN runs of the wide cell without a guest, in VASP, 2 runs (288 atoms): 1,050 to 4,587 s each on 32 vCPUs (AMD EPYC, Intel Xeon).", "r²SCAN relaxation and single point of a guest at one site, in VASP, 6 runs (288 atoms): 3,285 to 6,243 s each on 32 vCPUs (AMD EPYC, Intel Xeon).", "HSE06 single points on r²SCAN's structures, in VASP, 3 runs (288 atoms): 4,508 to 4,634 s each on 32 vCPUs (AMD EPYC, Intel Xeon).", "PBEsol search for the perfect crystal's volume, in VASP (2 atoms): 12 s on 16 vCPUs (AMD EPYC).", "PBEsol single points on r²SCAN's structures, in VASP, 3 runs (288 atoms): 256 to 629 s each on 32 vCPUs (AMD EPYC)."]}